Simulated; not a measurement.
{"material": "I4₁/amd BaCu₂O₂(001) on F-43m AlP(110)", "family": "junctions of semiconductors and insulators", "design": {"substrate": "AlP", "film": "BaCu2O2", "fit": 1}, "method": "One abrupt interface between two stoichiometric slabs in vacuum, at 0 K, with the film strained to the substrate. Indices are on the axes of each space group's standard setting. Each crystal was relaxed beforehand in r²SCAN+rVV10 in VASP. The learned potential PET-MAD ranked its faces and endings, and with D3 chose the arrangement, and but for magnetic metals and some other magnets set the film's thinning and inner displacements and each slab's far face, which DFT holds as they are. r²SCAN+rVV10 in our DFT code (PAW, 480 eV, dipole correction) relaxed up to 6 Å on each side of the interface, and the same atoms of each slab alone, for up to three pairs of endings. The values are those of the pair with the highest work of separation less the cost of its two cuts, which is the potential's less what the bare slabs gain in DFT. Band edges are those of the unstrained bulk crystals in HSE06, plus any spin–orbit shift from r²SCAN in VASP, lined up by the atoms' potentials in each slab's middle, and followed to the interface along any field there.", "check_against_measurements": {"summary": "The valence offsets were compared with published measurements on 103 pairs, whatever face was measured, and the conduction offsets on 40, many of them derived from measured gaps. They were 0.91 and 0.93 eV off (root mean square). Half of the valence offsets were within 0.38 eV, but 19 missed by over 1 eV, and the worst by 3.9 eV. Sorted afterwards, those with a face that is said to be made neutral by a partly filled plane, or with a warning of a field, did no better than predicting no change, and those with a gap of over 6 eV were about 1.2 eV off. The work and the dipole are unchecked. About a fifth of the library was added after this comparison: most of its magnets, ordered alloys and semimetals, every crystal of over 24 atoms, and those with Pr, Nd or a noble gas.", "properties": {"valence offset": {"bar": "missed, with a mean error in a change of 0.92 eV, against a bar of 0.35 and 1.76 for predicting no change", "least_change_taken_as_resolved": "0.95 eV"}, "conduction offset": {"bar": "missed, with a mean error in a change of 0.70 eV, against a bar of 0.35 and 1.42 for predicting no change", "least_change_taken_as_resolved": "0.95 eV"}}}, "known_limit": "Our DFT code often warns that a k-mesh, which is shifted off Γ, lacks the crystal's symmetry. For 107 bulk crystals with that warning, the HSE06 gaps were within 0.1 eV of VASP's. Its effect on the slabs is untested.", "warnings": ["Nothing tests how far the two crystals would react in time, or whether this interface could be grown. Other faces, endings or oxygen contents can give very different values."], "caution": "Some of these results are doubtful; see the notes after them.", "substrate": {"formula": "AlP", "space_group": "F-43m", "lattice_lengths_A": [5.464, 5.464, 5.464], "face": "(110)", "cells_in_the_ending": 1, "outer_planes_before_relaxing": "AlP, AlP at 1.9 Å", "on_the_relaxed_bare_face": "each element's outermost atom lies at a depth of 0.0 Å for P and 0.6 Å for Al", "hse06_gap_eV": 2.27, "r2scan_rvv10_gap_without_spin_orbit_coupling_eV": 1.86, "spin_orbit_coupling_included": false, "bare_ionisation_energy_eV": 6.29, "bare_electron_affinity_eV": 4.02}, "film": {"formula": "BaCu2O2", "space_group": "I4_1/amd", "lattice_lengths_A": [5.693, 5.693, 10.027], "face": "(001)", "cells_in_the_ending": 1, "outer_planes_before_relaxing": "Cu, BaO₂ at 1.3 Å, Cu₂ at 2.5 Å (the cut goes through a plane of Cu₂, and leaves it partly filled, with Cu)", "on_the_relaxed_bare_face": "each element's outermost atom lies at a depth of 0.0 Å for Ba, 0.1 Å for O and 0.1 Å for Cu", "note": "The lattice lengths are the unstrained crystal's, and the bare levels the strained film's.", "hse06_gap_eV": 2.58, "r2scan_rvv10_gap_without_spin_orbit_coupling_eV": 1.58, "spin_orbit_coupling_included": true, "bare_ionisation_energy_eV": 3.87, "bare_electron_affinity_eV": 1.28}, "fit": "2 cells of BaCu₂O₂(001) on 3 of AlP(110), with [100] along [001], in 63.3 Å² and 140 atoms; the film is strained by +1.8% and −4.0% in the plane and +1.2% along its normal", "values": {"valence_offset_eV": 0.53, "conduction_offset_eV": 0.84, "work_of_separation_J_per_m2": 1.25, "shortest_distance_across_A": 1.75, "interface_dipole_eV": -1.9, "alignment": "staggered (type II), with the lower conduction edge in AlP and the higher valence edge in BaCu₂O₂"}, "standard_errors": {}, "definitions": {"valence_offset_eV": "The film's valence edge less the substrate's.", "conduction_offset_eV": "The film's conduction edge less the substrate's.", "work_of_separation_J_per_m2": "The energy to part the interface into two relaxed slabs, with the film still strained.", "shortest_distance_across_A": "The shortest distance between an atom of the substrate and one of the film.", "interface_dipole_eV": "How far joining raises the film's levels against the substrate's, from where a common vacuum level puts them."}, "search": ["the learned potential PET-MAD, with D3's dispersion, relaxed 32 placings, and has a work of separation of 1.25 J/m² for this one", "AlP ends, before relaxing and in one cell of its face, in AlP, AlP at 1.9 Å", "BaCu₂O₂ ends, before relaxing and in one cell of its face, in Cu, BaO₂ at 1.3 Å, Cu₂ at 2.5 Å (the cut goes through a plane of Cu₂, and leaves it partly filled, with Cu)"], "other_endings": [], "bonding": "shortest distance across 1.75 Å (O–Al, the film's atom first); contacts within 1.17 times their covalent radii and 0.7 Å of both atoms' shortest: O–Al 1.6 per nm² at 1.75 Å, Cu–P 3.2 per nm² at 2.24–2.31 Å, Cu–Al 3.2 per nm² at 2.46 Å, Ba–P 1.6 per nm² at 3.28 Å", "structure": {"cell_A": [[0.0, 5.464, 0.0], [-11.59, 0.0, 0.0], [0.0, 0.0, 51.2]], "symbols": "Al P Al P Al P Al P Al P Al P Al P Al P Al P Al P Al P Al P Al P Al P Al P Al P Al P Al P Al P Al P Al P Al P Al P Al P Al P Al P Al P Al P Al P Al P Cu O Ba O Cu Cu O Ba O Cu Cu O Ba O Cu Cu O Ba O Cu Cu O Ba O Cu Cu O Ba O Cu Cu O Ba O Cu Cu O Ba O Cu Cu O Ba O Cu Cu O Ba O Cu Cu O Ba O Cu Cu O Ba O Cu Cu O Ba O Cu Cu O Ba O Cu Cu O Ba O Cu Cu O Ba O Cu", "substrate_atoms": 60, "positions_from_the_learned_potential_A": [[-5.8, 2.33, 7.18], [-7.73, 1.22, 6.57], [-7.73, 0.0, 8.59], [-5.8, 4.1, 8.69], [-5.79, 2.72, 10.62], [-7.73, 1.34, 10.59], [-7.73, 0.0, 12.53], [-5.8, 4.1, 12.53], [-5.8, 2.73, 14.46], [-7.73, 1.37, 14.46], [-7.73, 0.0, 16.4], [-5.8, 4.1, 16.4], [-5.8, 2.73, 18.33], [-7.73, 1.37, 18.33], [-7.71, 5.45, 20.22], [-5.78, 4.08, 20.3], [-5.77, 2.7, 22.25], [-7.75, 1.4, 22.14], [-7.77, 5.09, 23.59], [-5.8, 4.05, 24.19], [-1.94, 2.33, 7.18], [-3.87, 1.22, 6.57], [-3.86, 0.0, 8.59], [-1.93, 4.1, 8.69], [-1.93, 2.72, 10.62], [-3.86, 1.34, 10.59], [-3.86, 0.0, 12.53], [-1.93, 4.1, 12.53], [-1.93, 2.73, 14.46], [-3.86, 1.37, 14.46], [-3.86, 0.0, 16.4], [-1.93, 4.1, 16.4], [-1.93, 2.73, 18.33], [-3.86, 1.37, 18.33], [-3.87, 0.03, 20.3], [-1.95, 4.09, 20.27], [-1.94, 2.74, 22.21], [-3.84, 1.34, 22.32], [-3.8, 5.31, 24.22], [-1.9, 3.9, 24.26], [-9.66, 2.33, 7.18], [-0.0, 1.22, 6.57], [-0.0, 0.0, 8.59], [-9.66, 4.1, 8.69], [-9.66, 2.72, 10.62], [-11.59, 1.34, 10.59], [0.0, 0.0, 12.53], [-9.66, 4.1, 12.53], [-9.66, 2.73, 14.46], [0.0, 1.37, 14.46], [0.0, 0.0, 16.4], [-9.66, 4.1, 16.4], [-9.66, 2.73, 18.33], [0.0, 1.37, 18.33], [-0.02, 5.44, 20.2], [-9.66, 4.11, 20.22], [-9.7, 2.74, 22.12], [-0.03, 1.36, 22.12], [-0.02, 5.15, 23.71], [-9.7, 3.96, 24.11], [-10.46, 4.73, 44.49], [-0.67, 4.73, 44.57], [-0.84, 1.99, 44.63], [-9.33, 2.0, 44.21], [-9.33, 3.3, 42.95], [-9.33, 0.7, 42.95], [-9.25, 4.73, 41.83], [-0.68, 4.73, 41.9], [-6.49, 2.0, 41.79], [-7.96, 2.01, 40.67], [-10.82, 2.01, 40.65], [-9.39, 2.01, 39.48], [-9.39, 4.74, 39.34], [-6.49, 4.73, 39.28], [-0.69, 0.63, 38.07], [-0.69, 3.36, 38.07], [-0.7, 2.0, 36.86], [-9.39, 2.0, 36.8], [-9.39, 4.73, 36.66], [-10.84, 4.74, 35.53], [-7.94, 4.73, 35.53], [-0.7, 4.74, 34.4], [-0.69, 2.0, 34.27], [-9.39, 2.0, 34.2], [-9.38, 3.36, 32.99], [-9.39, 0.63, 33.0], [-9.39, 4.73, 31.78], [-0.69, 4.73, 31.72], [-6.49, 2.0, 31.59], [-7.91, 1.95, 30.4], [-10.84, 1.92, 30.45], [-9.4, 1.87, 29.31], [-9.49, 4.6, 29.2], [-6.15, 4.76, 29.29], [-0.63, 0.24, 27.99], [-0.73, 2.89, 27.96], [-0.53, 1.52, 26.72], [-9.23, 1.8, 26.54], [-8.56, 4.82, 26.98], [-7.15, 4.46, 25.89], [-4.66, 4.73, 44.49], [-6.46, 4.73, 44.57], [-6.63, 1.99, 44.63], [-3.54, 2.0, 44.21], [-3.53, 3.3, 42.95], [-3.53, 0.7, 42.95], [-3.45, 4.73, 41.83], [-6.48, 4.73, 41.9], [-0.69, 2.0, 41.79], [-2.17, 2.01, 40.67], [-5.03, 2.01, 40.65], [-3.59, 2.01, 39.48], [-3.59, 4.74, 39.34], [-0.69, 4.73, 39.28], [-6.49, 0.63, 38.07], [-6.49, 3.36, 38.07], [-6.49, 2.0, 36.86], [-3.59, 2.0, 36.8], [-3.59, 4.73, 36.66], [-5.04, 4.74, 35.53], [-2.15, 4.73, 35.53], [-6.49, 4.74, 34.4], [-6.49, 2.0, 34.27], [-3.59, 2.0, 34.2], [-3.59, 3.36, 32.99], [-3.59, 0.63, 33.0], [-3.59, 4.73, 31.78], [-6.49, 4.73, 31.72], [-0.7, 2.0, 31.59], [-2.15, 2.08, 30.45], [-5.07, 2.09, 30.4], [-3.58, 2.19, 29.3], [-3.54, 4.95, 29.19], [-0.75, 4.31, 29.14], [-6.47, 0.67, 28.14], [-6.52, 3.32, 28.26], [-6.62, 2.04, 26.97], [-4.05, 2.57, 26.55], [-3.59, 0.3, 25.9], [-1.46, 0.23, 25.6]], "relaxed_positions_A": [[-5.8, 2.33, 7.18], [-7.73, 1.22, 6.57], [-7.73, 0.0, 8.59], [-5.8, 4.1, 8.69], [-5.79, 2.72, 10.62], [-7.73, 1.34, 10.59], [-7.73, 0.0, 12.53], [-5.8, 4.1, 12.53], [-5.8, 2.73, 14.46], [-7.73, 1.37, 14.46], [-7.73, 0.0, 16.4], [-5.8, 4.1, 16.4], [-5.8, 2.73, 18.33], [-7.73, 1.37, 18.33], [-7.7, 5.45, 20.24], [-5.78, 4.07, 20.31], [-5.78, 2.71, 22.28], [-7.74, 1.39, 22.17], [-7.77, 5.12, 23.7], [-5.79, 4.05, 24.23], [-1.94, 2.33, 7.18], [-3.87, 1.22, 6.57], [-3.86, 0.0, 8.59], [-1.93, 4.1, 8.69], [-1.93, 2.72, 10.62], [-3.86, 1.34, 10.59], [-3.86, 0.0, 12.53], [-1.93, 4.1, 12.53], [-1.93, 2.73, 14.46], [-3.86, 1.37, 14.46], [-3.86, 0.0, 16.4], [-1.93, 4.1, 16.4], [-1.93, 2.73, 18.33], [-3.86, 1.37, 18.33], [-3.87, 0.03, 20.31], [-1.95, 4.09, 20.27], [-1.93, 2.75, 22.22], [-3.84, 1.35, 22.32], [-3.8, 5.32, 24.22], [-1.9, 3.89, 24.29], [-9.66, 2.33, 7.18], [-0.0, 1.22, 6.57], [-0.0, 0.0, 8.59], [-9.66, 4.1, 8.69], [-9.66, 2.72, 10.62], [-11.59, 1.34, 10.59], [0.0, 0.0, 12.53], [-9.66, 4.1, 12.53], [-9.66, 2.73, 14.46], [0.0, 1.37, 14.46], [0.0, 0.0, 16.4], [-9.66, 4.1, 16.4], [-9.66, 2.73, 18.33], [0.0, 1.37, 18.33], [-0.01, 5.44, 20.21], [-9.65, 4.1, 20.22], [-9.7, 2.73, 22.14], [-0.02, 1.35, 22.12], [-0.02, 5.15, 23.74], [-9.71, 3.94, 24.11], [-10.46, 4.75, 44.52], [-0.67, 4.75, 44.6], [-0.84, 2.02, 44.66], [-9.33, 2.02, 44.23], [-9.33, 3.33, 42.98], [-9.33, 0.72, 42.98], [-9.25, 4.76, 41.85], [-0.68, 4.76, 41.93], [-6.49, 2.02, 41.82], [-7.96, 2.03, 40.7], [-10.82, 2.03, 40.68], [-9.39, 2.03, 39.5], [-9.39, 4.76, 39.37], [-6.49, 4.75, 39.31], [-0.69, 0.65, 38.09], [-0.69, 3.39, 38.1], [-0.7, 2.02, 36.89], [-9.39, 2.03, 36.82], [-9.39, 4.75, 36.69], [-10.84, 4.76, 35.56], [-7.94, 4.76, 35.56], [-0.7, 4.76, 34.43], [-0.69, 2.03, 34.29], [-9.39, 2.02, 34.23], [-9.38, 3.39, 33.02], [-9.38, 0.65, 33.02], [-9.39, 4.75, 31.81], [-0.69, 4.76, 31.75], [-6.49, 2.02, 31.61], [-7.91, 1.98, 30.44], [-10.84, 1.95, 30.48], [-9.4, 1.91, 29.34], [-9.45, 4.64, 29.23], [-6.24, 4.78, 29.3], [-0.64, 0.24, 28.0], [-0.75, 2.91, 27.99], [-0.51, 1.54, 26.75], [-9.27, 1.85, 26.6], [-8.62, 4.82, 26.95], [-7.12, 4.46, 25.98], [-4.66, 4.75, 44.52], [-6.46, 4.75, 44.6], [-6.63, 2.02, 44.66], [-3.54, 2.02, 44.23], [-3.53, 3.33, 42.98], [-3.53, 0.72, 42.98], [-3.45, 4.76, 41.85], [-6.48, 4.76, 41.93], [-0.69, 2.02, 41.82], [-2.17, 2.03, 40.7], [-5.03, 2.03, 40.68], [-3.59, 2.03, 39.5], [-3.59, 4.76, 39.37], [-0.69, 4.75, 39.31], [-6.49, 0.65, 38.09], [-6.49, 3.39, 38.1], [-6.49, 2.02, 36.89], [-3.59, 2.03, 36.82], [-3.59, 4.75, 36.69], [-5.04, 4.76, 35.56], [-2.15, 4.76, 35.56], [-6.49, 4.76, 34.43], [-6.49, 2.03, 34.29], [-3.59, 2.02, 34.23], [-3.59, 3.39, 33.02], [-3.59, 0.65, 33.02], [-3.59, 4.75, 31.81], [-6.49, 4.76, 31.75], [-0.7, 2.02, 31.61], [-2.14, 2.1, 30.47], [-5.06, 2.11, 30.44], [-3.58, 2.2, 29.33], [-3.56, 4.97, 29.24], [-0.78, 4.33, 29.16], [-6.46, 0.67, 28.11], [-6.51, 3.33, 28.24], [-6.6, 2.06, 26.95], [-4.0, 2.58, 26.62], [-3.54, 0.34, 25.88], [-1.47, 0.26, 25.64]], "largest_force_eV_per_A": 0.04}, "notes_on_the_results": {"warnings": ["BaCu₂O₂'s bare levels, and so the dipole, are those of its partly filled plane, and may be far from a real surface's. So may the line-up, where the crystals hardly bond.", "The joined cell has rearranged, moving an atom of O in BaCu₂O₂ by 1.2 Å, and another search could end elsewhere.", "Alone, the slab of BaCu₂O₂ has rearranged, moving an atom of Cu by 1.6 Å. Its bare levels are that slab's, and the work is measured against it."]}, "run_times": ["structure search with the learned potential PET-MAD and D3 (140 atoms): 178 s on 16 vCPUs (AMD EPYC).", "r²SCAN+rVV10 potentials and edges of a bulk crystal in our DFT code, 2 runs (2 to 10 atoms): 6 to 12 s each on 16 vCPUs (AMD EPYC).", "HSE06 band edges of a bulk crystal in our DFT code, 2 runs (2 to 10 atoms): 4 to 7 s each on 16 vCPUs (AMD EPYC).", "r²SCAN+rVV10 relaxation of a slab in our DFT code, 3 runs (60 to 140 atoms): 18 to 249 s each on 16 vCPUs (AMD EPYC).", "r²SCAN+rVV10 single point of a slab in our DFT code, 3 runs (60 to 140 atoms): 12 to 89 s each on 16 vCPUs (AMD EPYC, Intel Xeon)."]}